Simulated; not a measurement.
{"material": "Fm-3m VH₂(111) on Cmce Bi₂TeO₆(111)", "family": "metals on semiconductors and insulators", "design": {"substrate": "Bi2TeO6", "film": "VH2", "fit": 1}, "method": "One abrupt interface between two stoichiometric slabs in vacuum, at 0 K, with the film strained to the substrate. Indices are on the axes of each space group's standard setting. Each crystal was relaxed beforehand in r²SCAN+rVV10 in VASP. The learned potential PET-MAD ranked its faces and endings, and with D3 chose the arrangement, and but for magnetic metals and some other magnets set the film's thinning and inner displacements and each slab's far face, which DFT holds as they are. r²SCAN+rVV10 in our DFT code (PAW, 480 eV, dipole correction) relaxed up to 6 Å on each side of the interface, and the same atoms of each slab alone, for up to three pairs of endings. The values are those of the pair with the highest work of separation less the cost of its two cuts, which is the potential's less what the bare slabs gain in DFT. Band edges are those of the unstrained bulk crystals in HSE06, plus any spin–orbit shift from r²SCAN in VASP, lined up by the atoms' potentials in each slab's middle, and followed to the interface along any field there.", "check_against_measurements": {"summary": "The barriers were compared with published measurements on 249 pairs, whatever face was measured and with a pair's two barriers related by its measured gap, and were 0.45 eV off for electrons and 0.53 for holes (root mean square), with the largest misses on wide gaps. Their differences between two substrates under one metal beat predicting none, though for electrons only narrowly without the gaps of over 5 eV, but those between two metals on one substrate didn't: they were 0.44 eV off against 0.38, though 70% of those measured at 0.2 eV or more had the right sign. The works were compared with those of 62 pairs, mostly from liquid drops on ceramics or glass and then raised by 28% (the median by which the solid metals' calculated surface energies exceed their liquids' measured surface tensions), and were 0.76 J/m² too high on average, most of all on nitrides, SiC and diamond, and their differences were worse than predicting none (1.04 against 0.54 J/m²). The dipole is unchecked. Where two metals' barriers were calculated to differ by 0.65 eV or more, the measured difference was typically a third of that, so a ranking of metals is the calculation's, and may not hold in real contacts. The 25 electron barriers that were calculated at 0.6 eV or less, with 1.5 eV or more for holes, were 0.5 eV too low on average. About a fifth of the library was added after this comparison: most of its magnets, ordered alloys and semimetals, every crystal of over 24 atoms, and those with Pr, Nd or a noble gas. Eleven electron barriers with those metals, seven of them Cr's, were then 0.77 eV off, or 0.43 without Cr on BN, which was 2.2 eV too low. Three more were stopped unfinished.", "properties": {"electron barrier": {"bar": "missed, with an error in a change of substrate of 0.63 eV, against a bar of 0.40 and 1.31 for predicting no change", "least_change_taken_as_resolved": "0.65 eV"}, "hole barrier": {"bar": "missed, with an error in a change of substrate of 0.80 eV, against a bar of 0.40 and 1.71 for predicting no change", "least_change_taken_as_resolved": "0.8 eV"}}, "failed": {"a barrier's change between two metals on one substrate": "an error of 0.44 eV, against a bar of 0.40 and 0.38 for predicting no change", "work of separation": "an error in a change of 1.04 J/m², against a bar of 0.45 and 0.54 for predicting no change"}}, "known_limit": "Against measurements of liquid metals on crystals with a gap, this method's works of separation did worse than predicting no change. They are those of ideal, clean faces, and can be many times the measured ones, above all on diamond, SiC and nitrides. Our DFT code often warns that a k-mesh, which is shifted off Γ, lacks the crystal's symmetry. For 107 bulk crystals with that warning, the HSE06 gaps were within 0.1 eV of VASP's. Its effect on the slabs is untested.", "warnings": ["VH₂ is taken to have no magnetic order, and so has no spin here, whether or not r²SCAN would give it a moment.", "Nothing tests how far the two crystals would react in time, or whether this interface could be grown. Other faces, endings or oxygen contents can give very different values."], "caution": "Some of these results are doubtful; see the notes after them.", "substrate": {"formula": "Bi2TeO6", "space_group": "Cmce", "lattice_lengths_A": [5.362, 16.491, 5.373], "face": "(111)", "cells_in_the_ending": 1, "outer_planes_before_relaxing": "O, Bi₂ at 0.5 Å, O₃ at 0.9 Å, Te₂O₄ at 1.8 Å (the cut goes through a plane of O₂, and leaves it partly filled, with O)", "on_the_relaxed_bare_face": "each element's outermost atom lies at a depth of 0.0 Å for O, 0.1 Å for Bi and 1.5 Å for Te", "hse06_gap_eV": 2.97, "r2scan_rvv10_gap_without_spin_orbit_coupling_eV": 2.15, "spin_orbit_coupling_included": true, "bare_ionisation_energy_eV": 6.67, "bare_electron_affinity_eV": 3.7}, "film": {"formula": "VH2", "space_group": "Fm-3m", "lattice_lengths_A": [4.182, 4.182, 4.182], "face": "(111)", "cells_in_the_ending": 1, "outer_planes_before_relaxing": "H, V at 0.6 Å, H at 1.2 Å, H at 2.4 Å", "on_the_relaxed_bare_face": "each element's outermost atom lies at a depth of 0.0 Å for H and 0.9 Å for V", "note": "The lattice lengths are the unstrained crystal's, and the bare levels the strained film's.", "bare_work_function_eV": 4.57}, "fit": "9 cells of VH₂(111) on 1 of Bi₂TeO₆(111), with [2-31] along [10-1], in 64.2 Å² and 198 atoms; the film is strained by −1.4% and −4.4% in the plane and +1.6% along its normal", "values": {"electron_barrier_eV": 0.25, "hole_barrier_eV": 2.71, "work_of_separation_J_per_m2": 1.52, "shortest_distance_across_A": 1.64, "interface_dipole_eV": 0.62}, "standard_errors": {}, "definitions": {"electron_barrier_eV": "The substrate's conduction edge less the Fermi level.", "hole_barrier_eV": "The Fermi level less the substrate's valence edge.", "work_of_separation_J_per_m2": "The energy to part the interface into two relaxed slabs, with the film still strained.", "shortest_distance_across_A": "The shortest distance between an atom of the substrate and one of the film.", "interface_dipole_eV": "How far joining raises the film's levels against the substrate's, from where a common vacuum level puts them."}, "search": ["the learned potential PET-MAD, with D3's dispersion, relaxed 32 placings of 2 pairs of endings, and has a work of separation of 1.81 J/m² for this one", "Bi₂TeO₆ ends, before relaxing and in one cell of its face, in O, Bi₂ at 0.5 Å, O₃ at 0.9 Å, Te₂O₄ at 1.8 Å (the cut goes through a plane of O₂, and leaves it partly filled, with O)", "VH₂ ends, before relaxing and in one cell of its face, in H, V at 0.6 Å, H at 1.2 Å, H at 2.4 Å"], "other_endings": ["in the same DFT with Bi₂TeO₆ ending in O, Bi₂ at 0.7 Å, O₃ at 1.1 Å, Te₂O₄ at 1.9 Å (the cut goes through a plane of O₂, and leaves it partly filled, with O), which ranks 0.28 J/m² behind: electron barrier −0.02 eV, hole barrier 2.99 eV, dipole +0.29 eV and work of separation 1.28 J/m², with a bare ionisation energy of 7.27 eV for Bi₂TeO₆ and V–O nearest across (its joined cell's furthest atom, of O, moved 1.31 Å; less sure, for charge in r²SCAN's own bands, a negative barrier, a rearranged joined cell and the start of a reaction or of mixing)"], "bonding": "shortest distance across 1.64 Å (V–O, the film's atom first); contacts within 1.17 times their covalent radii and 0.7 Å of both atoms' shortest: V–O 7.8 per nm² at 1.64–2.07 Å, V–Bi 3.1 per nm² at 2.97–3.13 Å", "structure": {"cell_A": [[7.591, 0.0, 0.0], [-1.894, 8.461, 0.0], [0.0, 0.0, 43.2]], "symbols": "O Bi Bi O O O O O Te Te O O O O O Bi Bi O O Bi Bi O O O O O Te Te O O O O O Bi Bi O O Bi Bi O O O O O Te Te O O O O O Bi Bi O O Bi Bi O O O O O Te Te O O O O O Bi Bi O O Bi Bi O O O O O Te Te O O O O O Bi Bi O H V H H V H H V H H V H H V H H V H H V H H V H H V H H V H H V H H V H H V H H V H H V H H V H H V H H V H H V H H V H H V H H V H H V H H V H H V H H V H H V H H V H H V H H V H H V H H V H H V H H V H H V H H V H", "substrate_atoms": 90, "positions_from_the_learned_potential_A": [[2.41, 4.05, 7.45], [-0.1, 1.99, 7.76], [3.68, 2.0, 7.59], [5.73, 0.81, 7.79], [1.8, 0.8, 7.82], [1.57, 6.79, 8.35], [5.99, 6.9, 8.59], [3.85, 5.54, 9.39], [1.94, 5.05, 8.98], [5.71, 5.14, 9.07], [-0.04, 4.54, 8.76], [5.34, 3.48, 8.33], [1.98, 3.42, 9.96], [3.78, 1.24, 9.62], [-0.04, 1.17, 9.72], [0.11, 8.16, 9.69], [3.81, 8.38, 9.97], [1.66, 5.99, 10.73], [5.96, 4.87, 10.91], [3.7, 2.67, 11.47], [0.14, 2.72, 11.5], [1.93, 1.42, 11.72], [5.63, 1.4, 11.66], [5.35, 7.52, 11.79], [2.18, 7.76, 12.59], [-0.03, 6.38, 12.67], [5.67, 5.91, 12.67], [1.88, 5.91, 12.67], [3.78, 5.48, 12.77], [1.6, 4.07, 12.81], [5.95, 4.19, 13.35], [-0.02, 1.91, 13.59], [3.78, 1.87, 13.6], [5.64, 0.63, 13.85], [1.91, 0.64, 13.92], [5.68, 6.76, 14.42], [1.88, 5.9, 14.62], [-0.05, 3.56, 15.12], [3.82, 3.58, 15.19], [5.68, 2.33, 15.44], [1.88, 2.3, 15.45], [3.5, 0.01, 15.69], [0.26, 0.14, 16.23], [3.78, 7.19, 16.27], [1.89, 6.76, 16.37], [5.68, 6.76, 16.37], [-0.01, 6.33, 16.47], [5.4, 4.92, 16.5], [2.16, 5.05, 17.05], [3.78, 2.76, 17.29], [-0.01, 2.72, 17.3], [1.85, 1.48, 17.54], [5.72, 1.49, 17.62], [1.89, 7.61, 18.12], [5.69, 6.75, 18.32], [3.75, 4.41, 18.82], [0.03, 4.43, 18.89], [1.89, 3.18, 19.14], [5.69, 3.15, 19.15], [7.3, 0.86, 19.39], [4.02, 1.18, 19.78], [-0.04, 8.13, 19.8], [5.75, 7.59, 20.06], [1.87, 7.72, 20.11], [3.94, 7.15, 20.42], [1.44, 5.58, 20.54], [6.17, 5.87, 20.8], [-0.02, 3.44, 21.02], [3.82, 3.6, 20.94], [5.65, 2.23, 21.14], [1.97, 2.31, 21.15], [0.34, 0.04, 21.93], [1.72, 6.94, 23.2], [0.24, 5.27, 22.32], [3.88, 5.3, 22.42], [5.29, 3.7, 22.99], [2.08, 3.9, 22.92], [3.09, 1.21, 23.35], [0.06, 2.13, 23.96], [5.67, 0.23, 23.35], [2.12, 8.33, 24.4], [5.62, 8.22, 23.8], [0.55, 8.2, 25.54], [5.53, 6.35, 23.67], [3.18, 7.23, 25.58], [3.84, 4.23, 25.59], [0.93, 4.93, 25.42], [2.06, 2.71, 24.71], [5.97, 3.17, 24.9], [4.58, 1.48, 25.54], [-1.23, 7.78, 35.75], [0.4, 8.09, 34.92], [-0.08, 6.5, 34.32], [0.4, 8.08, 33.16], [-0.08, 6.5, 32.51], [-1.2, 7.74, 31.87], [-0.06, 6.51, 30.7], [-1.18, 7.75, 30.11], [0.42, 8.04, 29.35], [-1.11, 7.75, 28.32], [0.39, 8.03, 27.39], [-0.32, 6.49, 26.74], [-0.6, 4.96, 35.75], [1.03, 5.27, 34.92], [0.55, 3.68, 34.32], [1.03, 5.26, 33.16], [0.55, 3.68, 32.51], [-0.57, 4.92, 31.87], [0.56, 3.69, 30.72], [-0.54, 4.93, 30.09], [1.06, 5.21, 29.35], [-0.47, 4.96, 28.29], [0.93, 5.14, 27.05], [0.5, 3.38, 26.97], [4.25, 5.9, 35.75], [5.88, 6.21, 34.92], [5.4, 4.62, 34.32], [5.88, 6.2, 33.16], [5.4, 4.62, 32.51], [4.28, 5.86, 31.87], [5.39, 4.63, 30.71], [4.25, 5.86, 30.06], [5.91, 6.16, 29.5], [4.26, 5.84, 28.21], [5.94, 6.18, 27.78], [5.59, 4.65, 27.0], [1.51, 6.84, 35.75], [3.14, 7.15, 34.92], [2.66, 5.56, 34.32], [3.14, 7.14, 33.16], [2.66, 5.56, 32.51], [1.54, 6.8, 31.87], [2.63, 5.59, 30.7], [1.54, 6.81, 29.96], [3.17, 7.09, 29.35], [1.48, 6.74, 28.06], [3.2, 7.11, 27.45], [2.63, 5.54, 27.02], [0.03, 2.14, 35.75], [1.66, 2.45, 34.92], [1.18, 0.86, 34.32], [1.66, 2.44, 33.16], [1.18, 0.86, 32.51], [0.07, 2.1, 31.87], [1.19, 0.87, 30.72], [0.05, 2.11, 30.14], [1.68, 2.4, 29.52], [0.06, 2.11, 28.4], [1.69, 2.4, 27.8], [1.1, 0.95, 26.94], [4.88, 3.08, 35.75], [6.51, 3.39, 34.92], [6.03, 1.8, 34.32], [6.51, 3.38, 33.16], [6.03, 1.8, 32.51], [4.92, 3.04, 31.87], [6.0, 1.79, 30.72], [4.88, 3.05, 30.07], [6.54, 3.35, 29.52], [4.87, 3.11, 28.25], [6.55, 3.36, 27.79], [6.22, 1.77, 27.07], [2.14, 4.02, 35.75], [3.77, 4.33, 34.92], [3.29, 2.74, 34.32], [3.77, 4.32, 33.16], [3.29, 2.74, 32.51], [2.18, 3.98, 31.87], [3.27, 2.73, 30.71], [2.17, 4.01, 30.05], [3.79, 4.29, 29.38], [2.15, 4.05, 28.17], [3.81, 4.3, 27.3], [3.21, 2.61, 27.03], [5.52, 0.26, 35.75], [7.14, 0.57, 34.92], [4.77, 7.44, 34.32], [7.14, 0.56, 33.16], [4.77, 7.44, 32.51], [5.55, 0.22, 31.87], [4.76, 7.44, 30.71], [5.52, 0.21, 30.05], [7.18, 0.52, 29.53], [5.57, 0.21, 28.24], [7.24, 0.52, 27.81], [4.97, 7.44, 26.97], [2.78, 1.2, 35.75], [4.4, 1.51, 34.92], [2.03, 8.38, 34.32], [4.4, 1.5, 33.16], [2.03, 8.38, 32.51], [2.81, 1.16, 31.87], [2.01, 8.36, 30.7], [2.81, 1.14, 30.04], [4.44, 1.47, 29.41], [2.83, 1.11, 28.23], [4.49, 1.5, 27.58], [2.08, 8.39, 27.2]], "relaxed_positions_A": [[2.41, 4.05, 7.45], [-0.1, 1.99, 7.76], [3.68, 2.0, 7.59], [5.73, 0.81, 7.79], [1.8, 0.8, 7.82], [1.57, 6.79, 8.35], [5.99, 6.9, 8.59], [3.85, 5.54, 9.39], [1.94, 5.05, 8.98], [5.71, 5.14, 9.07], [-0.04, 4.54, 8.76], [5.34, 3.48, 8.33], [1.98, 3.42, 9.96], [3.78, 1.24, 9.62], [-0.04, 1.17, 9.72], [0.11, 8.16, 9.69], [3.81, 8.38, 9.97], [1.66, 5.99, 10.73], [5.96, 4.87, 10.91], [3.7, 2.67, 11.47], [0.14, 2.72, 11.5], [1.93, 1.42, 11.72], [5.63, 1.4, 11.66], [5.35, 7.52, 11.79], [2.18, 7.76, 12.59], [-0.03, 6.38, 12.67], [5.67, 5.91, 12.67], [1.88, 5.91, 12.67], [3.78, 5.48, 12.77], [1.6, 4.07, 12.81], [5.95, 4.19, 13.35], [-0.02, 1.91, 13.59], [3.78, 1.87, 13.6], [5.64, 0.63, 13.85], [1.91, 0.64, 13.92], [5.68, 6.76, 14.42], [1.88, 5.9, 14.62], [-0.05, 3.56, 15.12], [3.82, 3.58, 15.19], [5.68, 2.33, 15.44], [1.88, 2.3, 15.45], [3.5, 0.01, 15.69], [0.26, 0.14, 16.23], [3.78, 7.19, 16.27], [1.89, 6.76, 16.37], [5.68, 6.76, 16.37], [-0.01, 6.33, 16.47], [5.4, 4.92, 16.5], [2.16, 5.05, 17.05], [3.78, 2.76, 17.29], [-0.01, 2.72, 17.3], [1.85, 1.48, 17.54], [5.72, 1.49, 17.62], [1.89, 7.61, 18.12], [5.69, 6.75, 18.32], [3.75, 4.41, 18.82], [0.03, 4.43, 18.89], [1.89, 3.18, 19.14], [5.69, 3.15, 19.15], [7.3, 0.86, 19.39], [4.03, 1.17, 19.72], [-0.04, 8.11, 19.77], [5.75, 7.6, 20.07], [1.87, 7.74, 20.12], [3.94, 7.15, 20.38], [1.46, 5.61, 20.49], [6.15, 5.88, 20.78], [-0.01, 3.45, 20.98], [3.82, 3.6, 20.92], [5.66, 2.24, 21.15], [1.96, 2.31, 21.16], [0.33, 0.02, 21.9], [1.69, 6.97, 23.14], [0.25, 5.29, 22.33], [3.91, 5.29, 22.42], [5.39, 3.76, 22.91], [2.09, 3.9, 22.87], [3.15, 1.25, 23.26], [0.06, 2.15, 23.89], [5.66, 0.19, 23.29], [2.11, 8.34, 24.34], [5.6, 8.22, 23.78], [0.54, 8.26, 25.44], [5.58, 6.35, 23.65], [3.16, 7.24, 25.5], [3.84, 4.23, 25.43], [0.82, 4.99, 25.25], [2.06, 2.67, 24.67], [5.96, 3.18, 24.87], [4.58, 1.49, 25.47], [-1.25, 7.81, 35.82], [0.37, 8.11, 34.99], [-0.11, 6.53, 34.4], [0.37, 8.11, 33.24], [-0.11, 6.52, 32.58], [-1.22, 7.76, 31.94], [-0.09, 6.54, 30.78], [-1.21, 7.77, 30.14], [0.43, 8.07, 29.35], [-1.12, 7.78, 28.32], [0.36, 8.1, 27.36], [-0.35, 6.53, 26.69], [-0.62, 4.99, 35.82], [1.0, 5.29, 34.99], [0.52, 3.71, 34.4], [1.0, 5.29, 33.24], [0.53, 3.7, 32.58], [-0.59, 4.94, 31.94], [0.53, 3.72, 30.79], [-0.61, 4.96, 30.17], [1.03, 5.26, 29.47], [-0.48, 5.02, 28.31], [0.89, 5.16, 26.88], [0.44, 3.41, 26.84], [4.23, 5.93, 35.82], [5.85, 6.23, 34.99], [5.37, 4.65, 34.4], [5.85, 6.23, 33.24], [5.38, 4.64, 32.58], [4.26, 5.88, 31.94], [5.35, 4.66, 30.78], [4.23, 5.9, 30.13], [5.88, 6.19, 29.5], [4.22, 5.84, 28.19], [5.89, 6.22, 27.74], [5.59, 4.7, 26.88], [1.49, 6.87, 35.82], [3.11, 7.17, 34.99], [2.63, 5.59, 34.4], [3.11, 7.17, 33.24], [2.63, 5.58, 32.58], [1.52, 6.82, 31.94], [2.62, 5.61, 30.77], [1.52, 6.85, 30.07], [3.12, 7.13, 29.35], [1.45, 6.74, 27.93], [3.22, 7.14, 27.4], [2.6, 5.56, 26.88], [0.01, 2.17, 35.82], [1.63, 2.47, 34.99], [1.16, 0.89, 34.4], [1.64, 2.47, 33.24], [1.16, 0.88, 32.58], [0.04, 2.12, 31.94], [1.17, 0.89, 30.78], [0.04, 2.14, 30.19], [1.67, 2.44, 29.52], [0.04, 2.17, 28.4], [1.65, 2.49, 27.77], [1.09, 1.01, 26.85], [4.86, 3.11, 35.82], [6.48, 3.41, 34.99], [6.01, 1.83, 34.4], [6.49, 3.41, 33.24], [6.01, 1.82, 32.58], [4.89, 3.06, 31.94], [5.99, 1.81, 30.78], [4.88, 3.06, 30.14], [6.51, 3.38, 29.54], [4.83, 3.16, 28.25], [6.51, 3.44, 27.78], [6.2, 1.83, 27.05], [2.12, 4.05, 35.82], [3.74, 4.35, 34.99], [3.26, 2.77, 34.4], [3.75, 4.35, 33.24], [3.27, 2.76, 32.58], [2.15, 4.0, 31.94], [3.25, 2.76, 30.78], [2.16, 4.02, 30.12], [3.77, 4.32, 29.44], [2.12, 4.12, 28.21], [3.78, 4.32, 27.17], [3.18, 2.66, 26.95], [5.49, 0.29, 35.82], [7.11, 0.59, 34.99], [4.74, 7.47, 34.4], [7.12, 0.59, 33.24], [4.74, 7.46, 32.58], [5.52, 0.24, 31.94], [4.74, 7.48, 30.78], [5.5, 0.24, 30.1], [7.16, 0.55, 29.54], [5.56, 0.24, 28.22], [7.24, 0.55, 27.8], [4.96, 7.49, 26.85], [2.75, 1.23, 35.82], [4.37, 1.53, 34.99], [2.0, 8.41, 34.4], [4.38, 1.53, 33.24], [2.0, 8.4, 32.58], [2.78, 1.18, 31.94], [2.0, 8.41, 30.76], [2.79, 1.18, 30.09], [4.42, 1.49, 29.4], [2.79, 1.19, 28.21], [4.48, 1.55, 27.53], [2.07, 8.42, 27.13]], "largest_force_eV_per_A": 0.092}, "notes_on_the_results": {"warnings": ["Bi₂TeO₆'s bare levels, and so the dipole, are those of its partly filled plane, and may be far from a real surface's. So may the line-up, where the crystals hardly bond.", "The joined cell has rearranged, moving an atom of O in Bi₂TeO₆ by 1.7 Å, and another search could end elsewhere.", "The crystals have begun to react or mix, and the values include that. These atoms have lost at least half of their shortest bonds to their own crystal, and are bonded to the other: 1 O of Bi₂TeO₆ (from Te to V) and 1 O of Bi₂TeO₆ (from Bi to V)."]}, "run_times": ["structure search with the learned potential PET-MAD and D3 (198 atoms): 740 s on 16 vCPUs (Intel Xeon).", "r²SCAN+rVV10 potentials and edges of a bulk crystal in our DFT code (18 atoms): 8 s on 16 vCPUs (AMD EPYC).", "HSE06 band edges of a bulk crystal in our DFT code (18 atoms): 26 s on 16 vCPUs (Intel Xeon).", "r²SCAN+rVV10 relaxation of a slab in our DFT code, 5 runs (90 to 198 atoms): 40 to 655 s each on 16 vCPUs (AMD EPYC).", "r²SCAN+rVV10 single point of a slab in our DFT code, 5 runs (90 to 198 atoms): 36 to 249 s each on 16 vCPUs (AMD EPYC)."]}